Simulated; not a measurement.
{"title": "Diffusion of F through β-W, as an interstitial", "series": ["F in elemental metals, between the sites", "Light impurities in β-W, between the sites"], "method": "Plane-wave PAW DFT in VASP 6.6.1, in a neutral periodic cell of the ideal crystal, of fixed size, with no spin–orbit coupling. The supercells have no spin, though PBEsol tested the guest's main structures for a moment. The learned potentials PET-MAD-S 1.6 and PET-OMAD-S 1.0 proposed structures and shaped the optimiser's steps, and give none of the values. r²SCAN relaxed them with quicker settings: a coarse 2×2×2 k-mesh, a smearing of 0.2 eV, a cutoff of 400 eV, and softer PAW datasets, some with fewer semicore shells. Those also gave the guest's force constants, by central differences with the host held still. Its final energies are single points at 500 eV, with the recommended or harder datasets, on a 4×4×4 mesh in the coarse mesh's density (Harris's energy), extrapolated from a smearing of 0.1 eV to none. For those each structure was given any symmetry that it had within 0.1 Å, and stretched to those datasets' lattice, which was relaxed at 800 eV. r²SCAN+rVV10, PBEsol and RPBE gave single points at those structures on the coarse mesh, stretched to each one's own lattice (for r²SCAN+rVV10 only to first order, by the pressure), and take r²SCAN's correction for the mesh and its force constants. Each relaxed its own gases and elements.", "search": "Between them the potentials found 6 forms and tried 67 paths. r²SCAN's runs on those that could matter numbered 7 for single points, 2 for relaxations and 1 for searches for saddles. Each new saddle that converged was followed down to its ends. Twenty random cases were searched again, harder and from another seed but with the same potentials. They gave no path that was over 0.02 eV (1%) lower. The guest may push out a host atom that stays near, but the crystal has no other defect. In a real film, grain boundaries are often much faster than the lattice.", "definitions": "A migration barrier is the highest saddle of the lowest path found on which the guest can travel without end in those directions, over its lowest form. Directions are on the conventional cell's three axes. The diffusivity is a lone interstitial's, from harmonic transition-state theory for each hop found, summed over the crystal's network of them. It counts only the guest's own vibrations, and leaves out the host's, tunnelling, recrossing, expansion, melting and changes of phase. The theory fails where a barrier is under a few kT, and an error of 0.1 eV is 0.75 decades at 400 °C. The activation energy and D₀ are those of the tangent to ln D against 1/kT. The permeability is the interstitials' steady flux times a film's thickness, with 1 bar of each named gas on one side and no guest on the other. It assumes a dilute solution, surfaces in equilibrium with the gases, and that no compound of the guest forms, so under a reactive gas it's only a coefficient, to be scaled down to the guest's real activity. A relaxation volume is the defect's swelling of the crystal at a fixed shape: the rise in the cell's pressure times its volume, over the bulk modulus for an even scaling of the perfect crystal. A free crystal's can differ much where the crystal is anisotropic or its atoms shift under pressure, and a small one even in sign. The strain energy is roughly what the even swelling would release, and hasn't been taken off.", "known_errors": "We found no sound measurement for this sort of guest and host, so these values are unchecked. In tests, a still finer mesh moved barriers by up to 0.04 eV (3%) in eight cases, harder datasets at 600 eV by up to 0.01 eV (1%) in six, and a self-consistent density by as much in five. The fine mesh's own correction can be 0.2 eV (about 10%), so the path that the coarse one chose may not be quite the lowest. The cell's size wasn't tested. Relaxation volumes come from the coarse mesh, and were up to 12% off for five interstitials, and probably about 20% for copper's vacancy, though one doubtful test gave 50%. A hop that seemed to lie well under the highest had only one single point, which can miss its top.", "host": {"name": "β-W", "structure": "A15 (the β phase)", "space_group": "Pm-3n (223)", "r²SCAN lattice constants, Å": [5.061, 5.061, 5.061], "r²SCAN bulk modulus, under a uniform stretch with no relaxation, GPa": 316, "supercell": "128 sites, about 14 Å or more from their images"}, "traps": "In r²SCAN, a vacancy binds this guest by 3.37 eV. Such traps lower the effective diffusivity, but not the steady permeation by interstitials.", "values": {"migration barrier in all three dimensions, eV": {"static": {"r²SCAN": 0.59, "r²SCAN+rVV10": 0.62, "PBEsol": 0.62, "RPBE": 0.5}, "with zero-point energies": {"r²SCAN": 0.58, "r²SCAN+rVV10": 0.61, "PBEsol": 0.61, "RPBE": 0.5}}, "agreement": "r²SCAN, r²SCAN+rVV10, PBEsol and RPBE put the lowest static barrier from 0.50 to 0.62 eV, a spread of 20% of r²SCAN's value.", "diffusivity": {"log₁₀ D, with D in m²/s": {"100 °C": {"r²SCAN": -14.8, "r²SCAN+rVV10": -15.1, "PBEsol": -15.1, "RPBE": -13.6}, "400 °C": {"r²SCAN": -11.2, "r²SCAN+rVV10": -11.4, "PBEsol": -11.4, "RPBE": -10.5}, "800 °C": {"r²SCAN": -9.5, "r²SCAN+rVV10": -9.7, "PBEsol": -9.6, "RPBE": -9.1}}, "activation energy at 400 °C, eV": {"r²SCAN": 0.59, "r²SCAN+rVV10": 0.62, "PBEsol": 0.62, "RPBE": 0.5}, "log₁₀ D₀ at 400 °C, with D₀ in m²/s": {"r²SCAN": -6.7, "r²SCAN+rVV10": -6.7, "PBEsol": -6.7, "RPBE": -6.7}}, "log₁₀ of the permeability, in atoms m⁻¹ s⁻¹": {"under F₂": {"100 °C": {"r²SCAN": -18.1, "r²SCAN+rVV10": -17.3, "PBEsol": -18.8, "RPBE": -23.8}, "400 °C": {"r²SCAN": -2.2, "r²SCAN+rVV10": -1.8, "PBEsol": -2.6, "RPBE": -5.4}, "800 °C": {"r²SCAN": 5.2, "r²SCAN+rVV10": 5.5, "PBEsol": 5.0, "RPBE": 3.2}}, "under HF and H₂": {"100 °C": {"r²SCAN": -55.5, "r²SCAN+rVV10": -54.7, "PBEsol": -55.9, "RPBE": -59.5}, "400 °C": {"r²SCAN": -23.1, "r²SCAN+rVV10": -22.6, "PBEsol": -23.3, "RPBE": -25.3}, "800 °C": {"r²SCAN": -8.0, "r²SCAN+rVV10": -7.7, "PBEsol": -8.1, "RPBE": -9.4}}}}, "the lowest form, in r²SCAN": {"form": "The guest lies 1.79 Å from the nearest site, which is one of W.", "guest's nearest atoms' distances, Å": {"W": [2.08, 2.08, 2.08, 2.21, 2.21]}, "guest's Bader charge, e": -0.84, "guest's Bader volume, Å³": 7.0, "quanta of the guest's vibrations, meV": [30, 60, 60], "relaxation volume, Å³": 8.5, "strain energy of the fixed cell, eV": 0.03, "atoms around the guest (x y z from it, Å)": "W 0.00 -1.47 -1.47; W 1.47 0.00 1.47; W -1.47 1.47 0.00; W -1.28 -1.28 1.28; W 1.28 1.28 -1.28; W -2.55 -1.28 -1.28; W -1.28 1.28 2.55; W 1.28 -2.55 1.28; W 2.55 -1.28 -1.28; W -1.28 1.28 -2.55; W 1.28 2.55 1.28"}, "the highest saddle for travel in all three dimensions, in r²SCAN": {"on a hop in which": "the guest moves 1.36 Å", "form": "The guest lies 1.63 Å from the nearest site, which is one of W.", "guest's nearest atoms' distances, Å": {"W": [2.01, 2.01, 2.03, 2.49, 2.52]}, "guest's Bader charge, e": -0.83, "guest's Bader volume, Å³": 7.3, "quanta of the guest's vibrations across the path, meV": [64, 75], "relaxation volume, Å³": 10.4, "strain energy of the fixed cell, eV": 0.05, "atoms around the guest (x y z from it, Å)": "W -1.26 -0.72 1.38; W -1.11 0.63 -1.56; W 1.90 0.71 -0.13; W -1.11 1.90 1.17; W 0.24 -2.02 -1.48; W 1.54 -1.95 1.16; W 1.57 0.59 2.43; W 1.53 0.60 -2.68; W -2.30 -1.95 -1.40; W 0.27 3.14 -1.39"}, "path": {"about": "These hops can be repeated without end, with any steps between forms that differ by under 0.35 Å, which are taken to have no barrier and aren't listed. Energies here are r²SCAN's with the quicker settings, which can be 0.1 eV or more off, over form A, which is the lowest. A form with no energy wasn't fully relaxed in DFT, and its shape may be a learned potential's.", "forms": {"A": {"energy, eV": 0.0, "form": "The guest lies 1.79 Å from the nearest site, which is one of W.", "guest's nearest atoms' distances, Å": {"W": [2.08, 2.08, 2.08, 2.21, 2.21]}}, "B": {"energy, eV": 0.19, "form": "The guest lies 1.68 Å from the nearest site, which is one of W.", "guest's nearest atoms' distances, Å": {"W": [2.02, 2.04, 2.04, 2.06]}}}, "hops": [{"from": "A", "to": "B", "in which": "the guest moves 1.36 Å", "top, eV": 0.62}, {"from": "B", "to": "A", "in which": "the guest moves 1.36 Å", "top, eV": 0.62}]}, "run_times": ["a perfect crystal, relaxed in r²SCAN in VASP, 3 runs (1 to 8 atoms): 75 to 435 s each on 32 vCPUs (AMD EPYC).", "a perfect crystal, relaxed in PBEsol in VASP, 2 runs (1 to 8 atoms): 55 to 154 s each on 32 vCPUs (AMD EPYC).", "a perfect crystal, relaxed in RPBE in VASP, 2 runs (1 to 8 atoms): 168 to 237 s each on 32 vCPUs (AMD EPYC, Intel Xeon).", "a perfect crystal, relaxed in r²SCAN+rVV10 in VASP, 2 runs (1 to 8 atoms): 73 to 271 s each on 32 vCPUs (AMD EPYC).", "a reference gas, relaxed in r²SCAN in VASP, with its vibrations, 3 runs (2 atoms): 197 to 355 s each on 16 vCPUs (AMD EPYC, Intel Xeon).", "a reference gas, relaxed in PBEsol in VASP, with its vibrations, 3 runs (2 atoms): 142 to 195 s each on 16 vCPUs (AMD EPYC, Intel Xeon).", "a reference gas, relaxed in RPBE in VASP, with its vibrations, 3 runs (2 atoms): 90 to 153 s each on 16 vCPUs (AMD EPYC).", "a reference gas, relaxed in r²SCAN+rVV10 in VASP, with its vibrations, 3 runs (2 atoms): 550 to 829 s each on 16 vCPUs (AMD EPYC).", "single points in r²SCAN and r²SCAN+rVV10 in VASP, with Bader charges by critic2, and r²SCAN's levels on the fine mesh, 3 runs (128 to 129 atoms): 5,396 to 15,260 s each on 32 vCPUs (AMD EPYC).", "a PBEsol single point in VASP, on the coarse mesh, 3 runs (128 to 129 atoms): 1,800 to 2,803 s each on 16 vCPUs (AMD EPYC).", "a RPBE single point in VASP, on the coarse mesh, 3 runs (128 to 129 atoms): 1,948 to 2,218 s each on 16 vCPUs (AMD EPYC, Intel Xeon).", "a search for forms and paths with the learned potential PET-MAD-S 1.6, which only proposes structures (129 atoms): 2,355 s on 8 vCPUs (AMD EPYC).", "a search for forms and paths with the learned potential PET-OMAD-S 1.0, which only proposes structures (129 atoms): 377 s on 8 vCPUs (AMD EPYC).", "the choice of the next runs, with any further paths from the learned potential PET-MAD-S 1.6, 3 runs: 2 s each on 4 vCPUs (AMD EPYC, Intel Xeon).", "a r²SCAN single point in VASP, to screen a proposed structure, 7 runs (129 atoms): 1,185 to 2,384 s each on 16 vCPUs (AMD EPYC, Intel Xeon).", "a r²SCAN relaxation in VASP, with the guest's force constants, 2 runs (129 atoms): 5,489 to 8,026 s each on 32 vCPUs (AMD EPYC, Intel Xeon).", "a r²SCAN search for a saddle in VASP, with the guest's force constants and a descent to its ends (129 atoms): 9,765 s on 32 vCPUs (AMD EPYC).", "PBEsol single points in VASP, with and without spin, 2 runs (129 atoms): 3,339 to 4,478 s each on 16 vCPUs (AMD EPYC)."]}